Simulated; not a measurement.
{"title": "Diffusion of Cl through VSi₂, as an interstitial", "series": ["Cl in silicides, between the sites", "Light impurities in VSi₂, between the sites"], "method": "Plane-wave PAW DFT in VASP 6.6.1, in a neutral periodic cell of the ideal crystal, of fixed size, with no spin–orbit coupling. The supercells have no spin, though PBEsol tested the guest's main structures for a moment. The learned potentials PET-MAD-S 1.6 and PET-OMat-S 1.0 proposed structures and shaped the optimiser's steps, and give none of the values. r²SCAN relaxed them with quicker settings: a coarse 2×2×2 k-mesh, a smearing of 0.2 eV, a cutoff of 400 eV, and softer PAW datasets, some with fewer semicore shells. Those also gave the guest's force constants, by central differences with the host held still. Its final energies are single points at 500 eV, with the recommended or harder datasets, on a 5×4×4 mesh in the coarse mesh's density (Harris's energy), extrapolated from a smearing of 0.1 eV to none. For those each structure was given any symmetry that it had within 0.1 Å, and stretched to those datasets' lattice, which was relaxed at 800 eV. r²SCAN+rVV10, PBEsol and RPBE gave single points at those structures on the coarse mesh, stretched to each one's own lattice (for r²SCAN+rVV10 only to first order, by the pressure), and take r²SCAN's correction for the mesh and its force constants. Each relaxed its own gases and elements.", "search": "Between them the potentials found 24 forms and tried 136 paths. r²SCAN's runs on those that could matter numbered 41 for single points, 6 for relaxations and 11 for searches for saddles. Each new saddle that converged was followed down to its ends. Twenty random cases were searched again, harder and from another seed but with the same potentials. They gave no path that was over 0.02 eV (1%) lower. The guest may push out a host atom that stays near, but the crystal has no other defect. In a real film, grain boundaries are often much faster than the lattice.", "definitions": "A migration barrier is the highest saddle of the lowest path found on which the guest can travel without end in those directions, over its lowest form. Directions are on the conventional cell's three axes. The diffusivity is a lone interstitial's, from harmonic transition-state theory for each hop found, summed over the crystal's network of them. It counts only the guest's own vibrations, and leaves out the host's, tunnelling, recrossing, expansion, melting and changes of phase. The theory fails where a barrier is under a few kT, and an error of 0.1 eV is 0.75 decades at 400 °C. The activation energy and D₀ are those of the tangent to ln D against 1/kT. The permeability is the interstitials' steady flux times a film's thickness, with 1 bar of each named gas on one side and no guest on the other. It assumes a dilute solution, surfaces in equilibrium with the gases, and that no compound of the guest forms, so under a reactive gas it's only a coefficient, to be scaled down to the guest's real activity. A relaxation volume is the defect's swelling of the crystal at a fixed shape: the rise in the cell's pressure times its volume, over the bulk modulus for an even scaling of the perfect crystal. A free crystal's can differ much where the crystal is anisotropic or its atoms shift under pressure, and a small one even in sign. The strain energy is roughly what the even swelling would release, and hasn't been taken off.", "known_errors": "We found no sound measurement for this sort of guest and host, so these values are unchecked. In tests, a still finer mesh moved barriers by up to 0.04 eV (3%) in eight cases, harder datasets at 600 eV by up to 0.01 eV (1%) in six, and a self-consistent density by as much in five. The fine mesh's own correction can be 0.2 eV (about 10%), so the path that the coarse one chose may not be quite the lowest. The cell's size wasn't tested. Relaxation volumes come from the coarse mesh, and were up to 12% off for five interstitials, and probably about 20% for copper's vacancy, though one doubtful test gave 50%. A hop that seemed to lie well under the highest had only one single point, which can miss its top.", "doubts": ["Some of these results are doubtful; see the notes after them."], "host": {"name": "VSi₂", "structure": "CrSi₂ type", "space_group": "P6_222 (180)", "r²SCAN lattice constants, Å": [4.532, 4.532, 6.327], "r²SCAN bulk modulus, under a uniform stretch with no relaxation, GPa": 189, "supercell": "162 sites, about 13 Å or more from their images", "formation energy, eV per atom": {"r²SCAN": -0.46, "r²SCAN+rVV10": -0.49, "PBEsol": -0.59, "RPBE": -0.45}, "r²SCAN mean Bader charges, e": {"V": 0.86, "Si": -0.43}}, "traps": "In r²SCAN, the Si vacancy binds this guest by 6.75 eV. In r²SCAN, the V vacancy binds this guest by 4.44 eV. With vacancies in equilibrium, r²SCAN has at most about 10^-34 of the guests as interstitials at 400 °C. So a measured diffusivity would be that much lower, unless the guest moves faster with vacancies, which wasn't calculated. Such traps lower the effective diffusivity, but not the steady permeation by interstitials.", "values": {"migration barrier within the (0 0 1) plane, eV": {"static": {"r²SCAN": 0.1, "r²SCAN+rVV10": 0.11, "PBEsol": 0.32, "RPBE": 0.28}, "with zero-point energies": {"r²SCAN": 0.09, "r²SCAN+rVV10": 0.1, "PBEsol": 0.3, "RPBE": 0.26}}, "migration barrier in all three dimensions, eV": {"static": {"r²SCAN": 1.01, "r²SCAN+rVV10": 1.01, "PBEsol": 1.15, "RPBE": 1.02}, "with zero-point energies": {"r²SCAN": 0.98, "r²SCAN+rVV10": 0.98, "PBEsol": 1.12, "RPBE": 0.99}}, "agreement": "r²SCAN, r²SCAN+rVV10, PBEsol and RPBE put the lowest static barrier from 0.10 to 0.32 eV, a spread of 220% of r²SCAN's value. Only r²SCAN is at its own minimum and saddle, which may explain part of that.", "directions": "At its barrier, travel within the (0 0 1) plane is by separate channels or layers that run different ways, and one guest keeps to one of them. They meet 1.01 eV over the lowest form, in r²SCAN with the quicker settings.", "diffusivity in the fastest direction": {"direction, in r²SCAN at 400 °C": "within the (0 0 1) plane", "log₁₀ D, with D in m²/s": {"100 °C": {"r²SCAN": -8.7, "r²SCAN+rVV10": -8.8, "PBEsol": -11.0, "RPBE": -10.5}, "400 °C": {"r²SCAN": -8.4, "r²SCAN+rVV10": -8.4, "PBEsol": -9.3, "RPBE": -9.1}, "800 °C": {"r²SCAN": -8.2, "r²SCAN+rVV10": -8.2, "PBEsol": -8.6, "RPBE": -8.6}}, "activation energy at 400 °C, eV": {"r²SCAN": 0.05, "r²SCAN+rVV10": 0.06, "PBEsol": 0.26, "RPBE": 0.21}, "log₁₀ D₀ at 400 °C, with D₀ in m²/s": {"r²SCAN": -8.0, "r²SCAN+rVV10": -8.0, "PBEsol": -7.4, "RPBE": -7.5}}, "diffusivity in the slowest direction": {"direction, in r²SCAN at 400 °C": "along [0 0 1]", "log₁₀ D, with D in m²/s": {"100 °C": {"r²SCAN": -19.6, "r²SCAN+rVV10": -19.6, "PBEsol": -21.3, "RPBE": -19.6}, "400 °C": {"r²SCAN": -13.8, "r²SCAN+rVV10": -13.8, "PBEsol": -14.5, "RPBE": -13.7}, "800 °C": {"r²SCAN": -11.1, "r²SCAN+rVV10": -11.1, "PBEsol": -11.4, "RPBE": -11.0}}, "activation energy at 400 °C, eV": {"r²SCAN": 0.96, "r²SCAN+rVV10": 0.97, "PBEsol": 1.12, "RPBE": 0.98}, "log₁₀ D₀ at 400 °C, with D₀ in m²/s": {"r²SCAN": -6.6, "r²SCAN+rVV10": -6.6, "PBEsol": -6.1, "RPBE": -6.3}}, "log₁₀ of the permeability in the fastest direction, in atoms m⁻¹ s⁻¹": {"under Cl₂": {"100 °C": {"r²SCAN": -84.4, "r²SCAN+rVV10": -82.7, "PBEsol": -77.7, "RPBE": -83.2}, "400 °C": {"r²SCAN": -39.5, "r²SCAN+rVV10": -38.5, "PBEsol": -35.6, "RPBE": -38.7}, "800 °C": {"r²SCAN": -18.6, "r²SCAN+rVV10": -17.9, "PBEsol": -16.1, "RPBE": -18.0}}, "under HCl and H₂": {"100 °C": {"r²SCAN": -97.7, "r²SCAN+rVV10": -95.9, "PBEsol": -90.5, "RPBE": -95.6}, "400 °C": {"r²SCAN": -47.0, "r²SCAN+rVV10": -46.0, "PBEsol": -42.9, "RPBE": -45.8}, "800 °C": {"r²SCAN": -23.4, "r²SCAN+rVV10": -22.8, "PBEsol": -20.8, "RPBE": -22.6}}}}, "the lowest form, in r²SCAN": {"form": "The guest lies 1.69 Å from the nearest site, which is one of Si.", "guest's nearest atoms' distances, Å": {"V": [2.12, 2.12], "Si": [2.17, 2.17, 2.65, 2.65, 2.65, 2.65]}, "guest's Bader charge, e": -1.26, "guest's Bader volume, Å³": 14.2, "quanta of the guest's vibrations, meV": [32, 44, 63], "relaxation volume, Å³": 26.0, "strain energy of the fixed cell, eV": 0.2, "atoms around the guest (x y z from it, Å)": "V -1.42 -0.89 1.30; V 1.42 -0.89 -1.30; Si -1.46 0.92 -1.32; Si 1.46 0.92 1.32; Si 1.15 -2.12 1.08; Si -1.15 -2.12 -1.08; Si -1.24 2.03 1.15; Si 1.24 2.03 -1.15; V -0.03 1.30 3.21; V 0.03 1.30 -3.21; Si 0.02 -1.37 3.19; Si -0.02 -1.37 -3.19"}, "the highest saddle for travel within the (0 0 1) plane, in r²SCAN": {"on a hop in which": "the guest moves 0.83 Å", "form": "The guest lies 0.89 Å from the nearest site, which is one of Si. Site with no atom of its own within 0.7 Å: Si (0.9 Å from the guest). An atom of Si (2.1 Å from the guest) lies off the sites, or shares one.", "guest's nearest atoms' distances, Å": {"Si": [2.1, 2.32, 2.7], "V": [2.11, 2.18, 2.72]}, "guest's Bader charge, e": -1.12, "guest's Bader volume, Å³": 14.3, "quanta of the guest's vibrations across the path, meV": [46, 57], "relaxation volume, Å³": 25.8, "strain energy of the fixed cell, eV": 0.19, "atoms around the guest (x y z from it, Å)": "Si -1.07 1.27 -1.29; V -0.39 -0.78 1.92; V 2.00 -0.70 -0.48; Si -0.25 -2.24 -0.53; Si -0.36 2.06 1.71; V -2.60 -0.64 -0.48; Si 2.09 0.70 1.70; Si 1.98 1.97 -0.51; Si 0.84 -1.33 -2.63; V 0.85 1.38 -2.70; Si -2.57 0.64 1.71; Si -1.57 -0.24 -2.80; Si 1.93 -2.02 1.69; V -0.32 3.35 -0.47"}, "the highest saddle for travel in all three dimensions, in r²SCAN": {"on a hop in which": "the guest moves 2.62 Å, an atom of Si moves 1.22 Å and an atom of Si moves 1.08 Å", "form": "The guest lies 0.74 Å from the nearest site, which is one of Si. Site with no atom of its own within 0.7 Å: Si (0.7 Å from the guest). An atom of Si (2.1 Å from the guest) lies off the sites, or shares one.", "guest's nearest atoms' distances, Å": {"Si": [2.09, 2.29, 2.54, 2.6], "V": [2.13, 2.52, 2.71]}, "guest's Bader charge, e": -1.14, "guest's Bader volume, Å³": 14.5, "quanta of the guest's vibrations across the path, meV": [26, 54], "relaxation volume, Å³": 24.1, "strain energy of the fixed cell, eV": 0.17, "atoms around the guest (x y z from it, Å)": "Si 1.62 0.88 -0.98; V -1.76 -1.17 -0.27; Si -0.73 -0.49 2.11; V -0.48 0.94 -2.29; Si -1.72 1.85 -0.23; Si 0.67 -2.50 -0.25; V 1.79 0.97 1.79; Si -0.51 -1.71 -2.38; Si -0.51 2.31 1.85; Si 1.74 -1.65 1.83; V 0.67 3.04 -0.28; V 2.96 -1.04 -0.29; Si 1.79 -0.57 -2.60; V -2.79 0.96 1.86"}, "path": {"about": "These hops can be repeated without end, with any steps between forms that differ by under 0.35 Å, which are taken to have no barrier and aren't listed. Energies here are r²SCAN's with the quicker settings, which can be 0.1 eV or more off, over form A, which is the lowest. A form with no energy wasn't fully relaxed in DFT, and its shape may be a learned potential's.", "forms": {"A": {"energy, eV": 0.0, "form": "The guest lies 1.69 Å from the nearest site, which is one of Si.", "guest's nearest atoms' distances, Å": {"V": [2.12, 2.12], "Si": [2.17, 2.17, 2.65, 2.65, 2.65, 2.65]}}, "B": {"energy, eV": 0.05, "form": "The guest lies 0.87 Å from the nearest site, which is one of Si. Site with no atom of its own within 0.7 Å: Si (0.9 Å from the guest). An atom of Si (2.1 Å from the guest) lies off the sites, or shares one.", "guest's nearest atoms' distances, Å": {"Si": [2.09, 2.49, 2.58, 2.59, 2.63], "V": [2.11, 2.17]}}, "C": {"energy, eV": 0.07, "form": "The guest lies 1.22 Å from the nearest site, which is one of Si. Site with no atom of its own within 0.7 Å: Si (1.2 Å from the guest). An atom of Si (2.1 Å from the guest) lies off the sites, or shares one.", "guest's nearest atoms' distances, Å": {"V": [2.09, 2.27, 2.46], "Si": [2.09, 2.15]}}}, "hops": [{"from": "A", "to": "B", "in which": "the guest moves 0.84 Å and an atom of Si moves 0.74 Å", "top, eV": 0.06}, {"from": "B", "to": "C", "in which": "the guest moves 0.83 Å", "top, eV": 0.11}, {"from": "C", "to": "C", "in which": "the guest moves 0.51 Å", "top, eV": 0.08}, {"from": "C", "to": "B", "in which": "the guest moves 0.83 Å", "top, eV": 0.11}, {"from": "B", "to": "A", "in which": "the guest moves 0.84 Å and an atom of Si moves 0.74 Å", "top, eV": 0.06}]}, "notes_on_the_results": {"doubts": ["With zero-point energies the barrier is under 2 kT at 400 °C, so the diffusivities are only rough."]}, "run_times": ["a perfect crystal, relaxed in r²SCAN in VASP, 4 runs (1 to 9 atoms): 64 to 695 s each on 32 vCPUs (AMD EPYC, Intel Xeon).", "a perfect crystal, relaxed in PBEsol in VASP, 3 runs (1 to 9 atoms): 35 to 189 s each on 32 vCPUs (AMD EPYC, Intel Xeon).", "a perfect crystal, relaxed in RPBE in VASP, 3 runs (1 to 9 atoms): 33 to 356 s each on 32 vCPUs (AMD EPYC, Intel Xeon).", "a perfect crystal, relaxed in r²SCAN+rVV10 in VASP, 3 runs (1 to 9 atoms): 77 to 387 s each on 32 vCPUs (AMD EPYC).", "a reference gas, relaxed in r²SCAN in VASP, with its vibrations, 3 runs (2 atoms): 197 to 272 s each on 16 vCPUs (AMD EPYC).", "a reference gas, relaxed in PBEsol in VASP, with its vibrations, 3 runs (2 atoms): 118 to 195 s each on 16 vCPUs (AMD EPYC).", "a reference gas, relaxed in RPBE in VASP, with its vibrations, 3 runs (2 atoms): 90 to 118 s each on 16 vCPUs (AMD EPYC).", "a reference gas, relaxed in r²SCAN+rVV10 in VASP, with its vibrations, 3 runs (2 atoms): 550 to 918 s each on 16 vCPUs (AMD EPYC).", "single points in r²SCAN and r²SCAN+rVV10 in VASP, with Bader charges by critic2, and r²SCAN's levels on the fine mesh, 8 runs (162 to 163 atoms): 5,026 to 10,743 s each on 32 vCPUs (AMD EPYC, Intel Xeon).", "a PBEsol single point in VASP, on the coarse mesh, 8 runs (162 to 163 atoms): 1,206 to 5,354 s each on 16 vCPUs (AMD EPYC, Intel Xeon).", "a RPBE single point in VASP, on the coarse mesh, 8 runs (162 to 163 atoms): 1,331 to 5,906 s each on 16 vCPUs (AMD EPYC, Intel Xeon).", "a search for forms and paths with the learned potential PET-MAD-S 1.6, which only proposes structures (163 atoms): 2,910 s on 8 vCPUs (Intel Xeon).", "a search for forms and paths with the learned potential PET-OMat-S 1.0, which only proposes structures (163 atoms): 975 s on 8 vCPUs (AMD EPYC).", "the choice of the next runs, with any further paths from the learned potential PET-MAD-S 1.6, 15 runs: 2 to 67 s each on 4 vCPUs (AMD EPYC, Intel Xeon).", "a r²SCAN single point in VASP, to screen a proposed structure, 41 runs (163 atoms): 1,027 to 8,307 s each on 16 vCPUs (AMD EPYC, Intel Xeon).", "a r²SCAN relaxation in VASP, with the guest's force constants, 6 runs (163 atoms): 3,768 to 12,440 s each on 32 vCPUs (AMD EPYC, Intel Xeon).", "a r²SCAN search for a saddle in VASP, with the guest's force constants and a descent to its ends, 8 runs (163 atoms): 2,664 to 22,467 s each on 32 vCPUs (AMD EPYC, Intel Xeon).", "a r²SCAN search for a saddle in VASP, from an elastic band, with the guest's force constants and a descent to its ends, 2 runs (163 atoms): 10,342 to 23,769 s each on 32 vCPUs (AMD EPYC).", "a search for a saddle in VASP, with no result as it passed its time limit: 69,004 s on 32 vCPUs (AMD EPYC).", "PBEsol single points in VASP, with and without spin, 2 runs (163 atoms): 3,184 to 3,906 s each on 16 vCPUs (AMD EPYC)."]}